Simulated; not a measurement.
{"formula": "Mn13Ga9", "space_group": "C2/m", "property": "magnetic ground state among collinear orders", "method": {"name": "r²SCAN", "program": "dft", "known_error": "On metals of V to Ni other than oxides and halides in our tests, it told rightly whether a magnet has a net moment or is an antiferromagnet in 82 of 96, made strong magnets' net moments 14% too large on average, and gave moments to 13 of 22 that have no magnetic order. Its competing phases and elements may have used any of our builds. Put on one zero, their energies agreed within 0.13 meV per atom in nine of ten, but about one magnetic run in fifty ended in another state."}, "notes": ["The moments are spins alone, and a site's is that within a sphere whose radius is about 0.4 of its atom's shortest bond.", "A label such as Mn1 counts that element's sites, in the structure's order.", "Plain r²SCAN's moments in the antiferromagnetic metals that we tested were about right where the measured ones are large, but 1 to 2 μB too high where those are about 2 μB or less. Plain r²SCAN also gives moments, small or large, to many metals that have no magnetic order.", "r²SCAN's large moments on Mn made several metals' volumes over 5% too large in our tests."], "caution": "Some of these results are doubtful; see the notes after them.", "values": {"magnetic_order": "antiferromagnetic", "kind_of_order_is_decided_in_this_method": true, "net_moment_μB_per_formula_unit": 0.0, "site_moments_μB": {"Mn1": [3.49, -3.49], "Mn2": [3.6, -3.6], "Mn3": [3.41, -3.41], "Mn4": [3.67, -3.67, 3.55, -3.55], "Mn5": [3.57, -3.57, 3.52, -3.52], "Mn6": [3.51, -3.51, 3.48, -3.48], "Ga2": [0.1, -0.1, 0.04, -0.04], "Ga3": [0.13, -0.13, 0.05, -0.05], "Ga4": [0.11, -0.11, 0.03, -0.03]}, "list_of_orders": [{"order": "parallel spins", "energy_meV_per_magnetic_atom": 0}, {"order": "the ground state's order (spins opposed in half of the Mn1–Mn4 pairs at 2.65 Å, half of the Mn2–Mn3 pairs at 2.69 Å, half of the Mn2–Mn5 pairs at 2.74 Å and none of the Mn4–Mn6 pairs at 2.76 Å)", "energy_meV_per_magnetic_atom": 0.6}, {"order": "spins opposed in none of the Mn1–Mn4 pairs at 2.65 Å, 1/4 of the Mn2–Mn3 pairs at 2.69 Å, 1/4 of the Mn2–Mn5 pairs at 2.74 Å and half of the Mn4–Mn6 pairs at 2.76 Å", "energy_meV_per_magnetic_atom": 3.2}, {"order": "spins opposed in all of the Mn1–Mn4 pairs at 2.65 Å, all of the Mn2–Mn3 pairs at 2.69 Å, none of the Mn2–Mn5 pairs at 2.74 Å and all of the Mn4–Mn6 pairs at 2.76 Å", "energy_meV_per_magnetic_atom": 9.6}]}, "structure": {"cell": {"a": 10.565, "b": 8.36, "c": 9.001, "beta": 125.16}, "sites": [["Mn", "2a", 0, 0, 0], ["Mn", "4f", 0.25, 0.25, 0.5], ["Mn", "4h", 0, 0.2756, 0.5], ["Mn", "4i", 0.2586, 0, 0.0202], ["Mn", "4i", 0.4355, 0, 0.6807], ["Mn", "8j", 0.1893, 0.2634, 0.1596], ["Ga", "2b", 0, 0.5, 0], ["Ga", "4i", 0.1526, 0, 0.6186], ["Ga", "4i", 0.2855, 0, 0.3336], ["Ga", "8j", 0.0425, 0.2095, 0.8069]], "relaxed_in": "r²SCAN", "starting_structure": "a guess, made by putting other elements into another crystal's structure, and relaxing or resizing it with learned potentials"}, "ground_state": {"method": "r²SCAN", "program": "dft", "energy_above_hull_meV_per_atom": 35}, "notes_on_the_results": {"notes": ["By their coarse meshes of k-points, the list's energies can be several meV off.", "Spins are opposed in half of the Mn1–Mn4 pairs at 2.63 Å and in half of the Mn2–Mn3 pairs at 2.65 Å.", "This is the lowest state found from 32 collinear starts. The list's distances and energies, per Mn, are from rougher runs with fewer k-points, on the structure relaxed from parallel spins. With the two compared states relaxed and with the full k-points, this state lies 18.1 meV per Mn below parallel spins. The list leaves out further states, from +13.5 up.", "By our own fit to the orders' energies, the couplings compete. So a non-collinear order, which this search leaves out, is likely to be lower.", "In its magnetic order, a distortion shifts atoms by up to 0.05 Å, which is averaged out in the structure that is given."]}}